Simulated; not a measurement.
{"formula": "SrAu6Ge2", "space_group": "P4/mmm", "property": "plasma frequency and Fermi velocity", "method": {"name": "r²SCAN", "program": "The DFT code and BoltzTraP2 26.3.1", "known_error": "In our tests on 28 metals, its plasma frequencies missed the measured ones by 13% in the median and were mostly too high, most of all in the magnets Fe and FeSn, at 1.7 and 2.6 times the measured."}, "notes": ["BoltzTraP2 interpolated the bands from 288 irreducible k-points. The sums over the Fermi surface are at 300 K, without spin–orbit coupling. The plasma frequency is Drude's, unscreened. All electrons are taken to have one mean free path λ, which isn't calculated. Correlations that make electrons heavier are left out."], "values": {"plasma_frequency_eV": 5.27, "rms_fermi_velocity_1e5_m_per_s": 8.49, "resistivity_times_mean_free_path_1e-16_ohm_m2": 15.7, "lowest_plasma_frequency_eV": 4.85, "highest_plasma_frequency_eV": 5.47, "resistivity_times_mean_free_path_along_best_axis_1e-16_ohm_m2": 14.7, "resistivity_times_mean_free_path_along_worst_axis_1e-16_ohm_m2": 17.9}, "structure": {"cell": {"a": 4.594, "c": 8.445}, "sites": [["Sr", "1a", 0, 0, 0], ["Au", "1b", 0, 0, 0.5], ["Au", "1d", 0.5, 0.5, 0.5], ["Au", "4i", 0, 0.5, 0.2907], ["Ge", "2h", 0.5, 0.5, 0.1509]], "relaxed_in": "r²SCAN", "starting_structure": "a guess, made by putting other elements into a known structure and scaling its cell"}, "ground_state": {"method": "r²SCAN", "program": "dft", "energy_above_hull_meV_per_atom": 37, "magnetic_order": "none"}, "notes_on_the_results": {"notes": ["The plasma frequency is 5.47 eV in the ab plane and 4.85 along c, with a root mean square of 5.27. On their own k-mesh, these sums have 0.29 states per eV and atom at the Fermi level.", "The resistivity times λ is 14.7 × 10⁻¹⁶ Ω m² in the ab plane and 17.9 along c, with a harmonic mean of 15.7."]}, "run_times": {"this_property": ["r²SCAN single point with band energies (9 atoms, 294 k-points, bands at 50 k-points): 16 s on 4 vCPUs (AMD EPYC).", "r²SCAN single point with band energies, 4 runs (9 atoms, 294 k-points): from 10 s (bands at 126 k-points) to 20 s (bands at 320 k-points) on 16 vCPUs (AMD EPYC), summing to 68 s.", "BoltzTraP2, band interpolation and Boltzmann transport, 3 runs (9 atoms, 6 bands): from 8 s (50 irreducible k-points) to 15 s (126 irreducible k-points) on 4 vCPUs (AMD EPYC), summing to 35 s.", "Together these used 22 vCPU-minutes."]}}